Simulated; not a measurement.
{"series": "Ordered monolayers: R–PO(OH)₂ → RPO₃* + H₂; bare Ni(111); 3.21 molecules per nm²", "what_changes": "the tail", "about": "These values are gathered from the members' own records, and the series may have further members that aren't given here. A pair of members is compared in the methods that have both. The methods disagree on it if two put it in opposite orders, each by more than any stated margin, and it's otherwise too close to tell if one is within that margin. Signs are counted likewise. A percentage is null where the mean size is within the margin. Agreement between methods doesn't show that they're right.", "quantities": [{"quantity": "the energy of the equation, per molecule, in eV", "methods_and_checks": ["Plane-wave PAW DFT in VASP 6.6.1, at 0 K with no vibrations. rev-vdW-DF2 relaxed the structures, and r²SCAN+rVV10, optB88-vdW and BEEF-vdW are single points on those. These calculations missed our marks against measured monolayers, as their changes of work function are off by 69 to 87%, mostly too negative, and their energies are unchecked. A second, harder search of 55 random layers found a packing over 0.1 eV lower for 3 of them, by up to 0.3 eV (16%). It moved their changes of work function, which depend strongly on the packing, by about 0.14 eV (12%) on average, and by up to 1.6 eV."], "members": [{"member": "R = phenyl", "note": "A ring has leant over, and binds the metal through its own carbons, so its values are unlike an upright layer's, which in BEEF-vdW is often the lower.", "rev-vdW-DF2": -1.21, "r²SCAN+rVV10": -1.72, "optB88-vdW": -1.28, "BEEF-vdW": -0.15}, {"member": "R = octyl", "rev-vdW-DF2": -1.34, "r²SCAN+rVV10": -1.91, "optB88-vdW": -1.73, "BEEF-vdW": -0.82}, {"member": "R = 1H,1H,2H,2H-perfluorodecyl", "rev-vdW-DF2": -1.49, "r²SCAN+rVV10": -2.24, "optB88-vdW": -2.1, "BEEF-vdW": -1.27}, {"member": "R = dodecyl", "rev-vdW-DF2": -1.66, "r²SCAN+rVV10": -2.2, "optB88-vdW": -2.17, "BEEF-vdW": -1.05}, {"member": "R = octadecyl", "rev-vdW-DF2": -2.18, "r²SCAN+rVV10": -2.72, "optB88-vdW": -2.91, "BEEF-vdW": -1.44}], "agreement": {"margin": 0.1, "all methods": {"on_each_member's_sign": {"agree": 5, "disagree": 0}, "on_each_pair's_order": {"agree": 9, "disagree": 1}}, "r²SCAN+rVV10 against rev-vdW-DF2": {"on_each_member's_sign": {"agree": 5, "disagree": 0}, "on_each_pair's_order": {"agree": 9, "disagree": 0, "too_close_to_tell": 1}, "mean_difference": -0.582, "mean_absolute_difference_as_percent_of_the_mean_size": 36.9, "mean_absolute_difference_in_changes_between_members_as_percent_of_their_mean_size": 22.6}, "optB88-vdW against rev-vdW-DF2": {"on_each_member's_sign": {"agree": 5, "disagree": 0}, "on_each_pair's_order": {"agree": 9, "disagree": 0, "too_close_to_tell": 1}, "mean_difference": -0.462, "mean_absolute_difference_as_percent_of_the_mean_size": 29.3, "mean_absolute_difference_in_changes_between_members_as_percent_of_their_mean_size": 68.1}, "BEEF-vdW against rev-vdW-DF2": {"on_each_member's_sign": {"agree": 5, "disagree": 0}, "on_each_pair's_order": {"agree": 9, "disagree": 1}, "mean_difference": 0.63, "mean_absolute_difference_as_percent_of_the_mean_size": 40.0, "mean_absolute_difference_in_changes_between_members_as_percent_of_their_mean_size": 84.1}}}, {"quantity": "the change of work function, in eV", "methods_and_checks": ["Plane-wave PAW DFT in VASP 6.6.1, at 0 K with no vibrations. rev-vdW-DF2 relaxed the structures, and r²SCAN+rVV10, optB88-vdW and BEEF-vdW are single points on those. These calculations missed our marks against measured monolayers, as their changes of work function are off by 69 to 87%, mostly too negative, and their energies are unchecked. A second, harder search of 55 random layers found a packing over 0.1 eV lower for 3 of them, by up to 0.3 eV (16%). It moved their changes of work function, which depend strongly on the packing, by about 0.14 eV (12%) on average, and by up to 1.6 eV."], "members": [{"member": "R = phenyl", "note": "A ring has leant over, and binds the metal through its own carbons, so its values are unlike an upright layer's, which in BEEF-vdW is often the lower.", "rev-vdW-DF2": -0.16, "r²SCAN+rVV10": 0.13, "optB88-vdW": -0.09, "BEEF-vdW": 0.07}, {"member": "R = octyl", "rev-vdW-DF2": -0.99, "r²SCAN+rVV10": -0.81, "optB88-vdW": -0.93, "BEEF-vdW": -0.78}, {"member": "R = 1H,1H,2H,2H-perfluorodecyl", "rev-vdW-DF2": 0.8, "r²SCAN+rVV10": 1.04, "optB88-vdW": 0.87, "BEEF-vdW": 1.04}, {"member": "R = dodecyl", "rev-vdW-DF2": -0.93, "r²SCAN+rVV10": -0.73, "optB88-vdW": -0.85, "BEEF-vdW": -0.71}, {"member": "R = octadecyl", "rev-vdW-DF2": -0.93, "r²SCAN+rVV10": -0.75, "optB88-vdW": -0.88, "BEEF-vdW": -0.72}], "agreement": {"margin": 0.3, "all methods": {"on_each_member's_sign": {"agree": 4, "disagree": 0, "too_close_to_tell": 1}, "on_each_pair's_order": {"agree": 7, "disagree": 0, "too_close_to_tell": 3}}, "r²SCAN+rVV10 against rev-vdW-DF2": {"on_each_member's_sign": {"agree": 4, "disagree": 0, "too_close_to_tell": 1}, "on_each_pair's_order": {"agree": 7, "disagree": 0, "too_close_to_tell": 3}, "mean_difference": 0.218, "mean_absolute_difference_as_percent_of_the_mean_size": 28.6, "mean_absolute_difference_in_changes_between_members_as_percent_of_their_mean_size": 6.4}, "optB88-vdW against rev-vdW-DF2": {"on_each_member's_sign": {"agree": 4, "disagree": 0, "too_close_to_tell": 1}, "on_each_pair's_order": {"agree": 7, "disagree": 0, "too_close_to_tell": 3}, "mean_difference": 0.066, "mean_absolute_difference_as_percent_of_the_mean_size": 8.7, "mean_absolute_difference_in_changes_between_members_as_percent_of_their_mean_size": 1.6}, "BEEF-vdW against rev-vdW-DF2": {"on_each_member's_sign": {"agree": 4, "disagree": 0, "too_close_to_tell": 1}, "on_each_pair's_order": {"agree": 7, "disagree": 0, "too_close_to_tell": 3}, "mean_difference": 0.222, "mean_absolute_difference_as_percent_of_the_mean_size": 29.1, "mean_absolute_difference_in_changes_between_members_as_percent_of_their_mean_size": 1.8}}}]}